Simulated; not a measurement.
{"formula": "Zr5MnAs3", "space_group": "P6_3/mcm", "property": "magnetic ground state among collinear orders", "method": {"name": "r²SCAN", "program": "dft", "known_error": "On metals of V to Ni other than oxides and halides in our tests, it told rightly whether a magnet has a net moment or is an antiferromagnet in 82 of 96, made strong magnets' net moments 14% too large on average, and gave moments to 13 of 22 that have no magnetic order. Its competing phases and elements may have used any of our builds. Put on one zero, their energies agreed within 0.13 meV per atom in nine of ten, but about one magnetic run in fifty ended in another state."}, "notes": ["The moments are spins alone, and a site's is that within a sphere whose radius is about 0.4 of its atom's shortest bond.", "A label such as Zr2 counts that element's sites, in the structure's order.", "Moments that are too large can reverse the polarisation's sign, as they do in iron.", "In our tests r²SCAN made most magnetic metals' net moments too large, a few by over half. A weak moment can be several times too large, and even a large one may not be real."], "caution": "Some of these results are doubtful; see the notes after them.", "structure": {"cell": {"a": 8.266, "c": 5.614}, "sites": [["Zr", "4d", "1/3", "2/3", 0], ["Zr", "6g", 0.2743, 0, 0.25], ["Mn", "2b", 0, 0, 0], ["As", "6g", 0.62, 0, 0.25]], "relaxed_in": "r²SCAN", "starting_structure": "a guess, made by putting other elements into a known structure and scaling its cell"}, "values": {"magnetic_order": "ferromagnetic", "kind_of_order_is_decided_in_this_method": true, "net_moment_μB_per_formula_unit": 1.9, "magnetisation_T": 0.13, "site_moments_μB": {"Zr2": -0.22, "Mn": 2.77, "As": 0.05}, "spin_polarisation_at_fermi_level_percent": -12, "list_of_orders": [{"order": "parallel spins", "energy_meV_per_magnetic_atom": 0}, {"order": "spins opposed in none of the Mn–Mn pairs at 2.81 Å and 1/3 at 8.27 Å", "energy_meV_per_magnetic_atom": 18.1}, {"order": "spins opposed in none of the Mn–Mn pairs at 2.81 Å and 2/3 at 8.27 Å", "energy_meV_per_magnetic_atom": 39}, {"order": "spins opposed in half of the Mn–Mn pairs at 2.81 Å and 2/3 at 8.27 Å", "energy_meV_per_magnetic_atom": 47}, {"order": "spins opposed in all of the Mn–Mn pairs at 2.81 Å and 2/3 at 8.27 Å", "energy_meV_per_magnetic_atom": 81}]}, "ground_state": {"method": "r²SCAN", "program": "dft", "energy_above_hull_meV_per_atom": 212}, "notes_on_the_results": {"notes": ["By their coarse meshes of k-points, the list's energies can be several meV off.", "The polarisation is averaged over about 0.1 eV, and is negative since it favours the minority spin.", "This is the lowest state found from eight collinear starts. The list's distances and energies, per Mn, are from rougher runs with fewer k-points, on the structure relaxed from parallel spins. With the two compared states relaxed and with the full k-points, the best other state of short period (spins opposed in none of the pairs at 2.81 Å and 2/3 at 8.27 Å) lies 43 meV per Mn higher. An order that turns over less often, as with two layers up and two down, or unevenly, as with one spin in four, lies closer to parallel spins, at +19.2 meV per Mn with the full k-points, but isn't counted as the best other state. The list leaves out further states, from +52 up."]}}